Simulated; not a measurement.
{"series": "Adsorption of SiH2Cl2 on monoclinic ZrO₂(001)", "what_changes": "how the surface is ended", "about": "These values are gathered from the members' own records, and the series may have further members that aren't given here. A pair of members is compared in the methods that have both. The methods disagree on it if two put it in opposite orders, each by more than any stated margin, and it's otherwise too close to tell if one is within that margin. Signs are counted likewise. A percentage is null where the mean size is within the margin. Agreement between methods doesn't show that they're right.", "quantities": [{"quantity": "adsorption energy, in eV", "methods_and_checks": ["Plane-wave PAW DFT, with one adsorbate in a periodic slab's cell. A learned potential proposed the poses, r²SCAN+rVV10 relaxed the best, and the other functionals took its lowest structure, which they relaxed again on metals and left as it was elsewhere, so another form may be lower in them. Each value is for the lowest structure found in which the adsorbate stays whole, counted from the clean slab and the free adsorbate, and is negative for binding. A member that reacted in every start, or in effect in its lowest structure, is missing. Reactions weren't searched for and no barrier was calculated, so a member with no remark on a lower product may be only metastable too. Members can also differ in their cell, as each one's coverage shows, and unlike surfaces in their slab's thickness and in how fully they're ended."], "members": [{"member": "bare monoclinic ZrO₂(001)", "note": "0.9 per nm²; Si bonded to the surface's O at 1.63 Å, with 1 Zr–O bond of the slab opened; counted from a metastable form of the clean slab; the search also met a lower product of a reaction, at -3.75 eV in r²SCAN+rVV10; its class is unchecked against measurements", "r²SCAN+rVV10": -2.32, "rev-vdW-DF2": -1.88, "RPBE-D3": -1.43, "HSE06-D3": -2.55, "ωB97M-V": -2.39}, {"member": "fluorinated monoclinic ZrO₂(001), with 7.5 bridging F per nm²", "note": "0.9 per nm²; Cl bonded to the surface's Zr at 2.85 Å; the search also met a lower product of a reaction, at -1.82 eV in r²SCAN+rVV10; its class is unchecked against measurements", "r²SCAN+rVV10": -0.67, "rev-vdW-DF2": -0.56, "RPBE-D3": -0.48, "HSE06-D3": -0.76, "ωB97M-V": -0.73}, {"member": "hydroxylated monoclinic ZrO₂(001), with 7.5 bridging OH per nm²", "note": "0.9 per nm²; Si bonded to the surface's O at 1.66 Å, hydrogen-bonded, with 1 Si–Cl bond much stretched; its class is unchecked against measurements; its own record has a doubt", "r²SCAN+rVV10": -1.92, "rev-vdW-DF2": -1.61, "RPBE-D3": -1.37, "HSE06-D3": -2.05, "ωB97M-V": -2.06}], "agreement": {"margin": 0.05, "all methods": {"on_each_member's_sign": {"agree": 3, "disagree": 0}, "on_each_pair's_order": {"agree": 3, "disagree": 0}}, "rev-vdW-DF2 against r²SCAN+rVV10": {"on_each_member's_sign": {"agree": 3, "disagree": 0}, "on_each_pair's_order": {"agree": 3, "disagree": 0}, "mean_difference": 0.287, "mean_absolute_difference_as_percent_of_the_mean_size": 17.5, "mean_absolute_difference_in_changes_between_members_as_percent_of_their_mean_size": 20.0}, "RPBE-D3 against r²SCAN+rVV10": {"on_each_member's_sign": {"agree": 3, "disagree": 0}, "on_each_pair's_order": {"agree": 3, "disagree": 0}, "mean_difference": 0.543, "mean_absolute_difference_as_percent_of_the_mean_size": 33.2, "mean_absolute_difference_in_changes_between_members_as_percent_of_their_mean_size": 42.4}, "HSE06-D3 against r²SCAN+rVV10": {"on_each_member's_sign": {"agree": 3, "disagree": 0}, "on_each_pair's_order": {"agree": 3, "disagree": 0}, "mean_difference": -0.15, "mean_absolute_difference_as_percent_of_the_mean_size": 9.2, "mean_absolute_difference_in_changes_between_members_as_percent_of_their_mean_size": 8.5}, "ωB97M-V against r²SCAN+rVV10": {"on_each_member's_sign": {"agree": 3, "disagree": 0}, "on_each_pair's_order": {"agree": 3, "disagree": 0}, "mean_difference": -0.09, "mean_absolute_difference_as_percent_of_the_mean_size": 5.5, "mean_absolute_difference_in_changes_between_members_as_percent_of_their_mean_size": 4.8}}}]}